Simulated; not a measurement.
{"series": "Light impurities in OsAl, at Os vacancies", "what_changes": "the guest", "about": "These values are gathered from the members' own records, and the series may have further members that aren't given here. A pair of members is compared in the methods that have both. The methods disagree on it if two put it in opposite orders, each by more than any stated margin, and it's otherwise too close to tell if one is within that margin. Signs are counted likewise. A percentage is null where the mean size is within the margin. Agreement between methods doesn't show that they're right.", "quantities": [{"quantity": "the static solution energy from the guest's element, with the removed atom going to its own pure element, in eV", "methods_and_checks": ["Calculated in VASP, in an ideal crystal, at r²SCAN's structures, which began from learned potentials' searches. The other methods are single points. We found no sound measurement for this sort of guest and host, so these values are unchecked."], "members": [{"member": "H", "note": "The guest's element is taken as H₂ gas.", "r²SCAN": 1.31, "r²SCAN+rVV10": 1.36, "PBEsol": 1.07, "RPBE": 1.23}, {"member": "He", "note": "The guest's element is taken as He gas.", "r²SCAN": 3.11, "r²SCAN+rVV10": 3.17, "PBEsol": 2.88, "RPBE": 2.91}, {"member": "B", "note": "The guest's element is taken as α-rhombohedral B. That vacancy isn't a plain one: with the guest a host atom takes another element's site.", "r²SCAN": 1.91, "r²SCAN+rVV10": 1.91, "PBEsol": 1.69, "RPBE": 1.76}, {"member": "C", "note": "The guest's element is taken as diamond, which is not its standard state.", "r²SCAN": 2.84, "r²SCAN+rVV10": 2.96, "PBEsol": 2.85, "RPBE": 2.59}, {"member": "N", "note": "The guest's element is taken as N₂ gas.", "r²SCAN": 1.9, "r²SCAN+rVV10": 1.87, "PBEsol": 1.74, "RPBE": 2.18}, {"member": "F", "note": "The guest's element is taken as F₂ gas.", "r²SCAN": -0.53, "r²SCAN+rVV10": -0.54, "PBEsol": -0.48, "RPBE": -0.27}, {"member": "P", "note": "The guest's element is taken as P₂ gas, which is not its standard state. That vacancy isn't a plain one: with the guest a host atom takes another element's site.", "r²SCAN": -0.59, "r²SCAN+rVV10": -0.79, "PBEsol": -1.05, "RPBE": -0.24}, {"member": "Cl", "note": "The guest's element is taken as Cl₂ gas.", "r²SCAN": 3.04, "r²SCAN+rVV10": 2.89, "PBEsol": 2.67, "RPBE": 3.15}, {"member": "Ar", "note": "The guest's element is taken as Ar gas. Its own record lists a doubt.", "r²SCAN": 7.51, "r²SCAN+rVV10": 7.39, "PBEsol": 6.98, "RPBE": 7.42}, {"member": "Br", "note": "The guest's element is taken as Br₂ gas, which is not its standard state. Its own record lists a doubt.", "r²SCAN": 3.73, "r²SCAN+rVV10": 3.54, "PBEsol": 3.19, "RPBE": 3.78}, {"member": "I", "note": "The guest's element is taken as I₂ gas, which is not its standard state. In the lowest interstitial at least one of the host's atoms has left its own site, which may take a high barrier. The values assume that such an atom stays near, though it may go off altogether and leave the guest with a vacancy. Its own record lists a doubt.", "r²SCAN": 4.5, "r²SCAN+rVV10": 4.23, "PBEsol": 3.81, "RPBE": 4.53}], "agreement": {"margin": 0.03, "all methods": {"on_each_member's_sign": {"agree": 11, "disagree": 0}, "on_each_pair's_order": {"agree": 50, "disagree": 3, "too_close_to_tell": 2}}, "r²SCAN+rVV10 against r²SCAN": {"on_each_member's_sign": {"agree": 11, "disagree": 0}, "on_each_pair's_order": {"agree": 53, "disagree": 1, "too_close_to_tell": 1}, "mean_difference": -0.0673, "mean_absolute_difference_as_percent_of_the_mean_size": 3.9, "mean_absolute_difference_in_changes_between_members_as_percent_of_their_mean_size": 5.8}, "PBEsol against r²SCAN": {"on_each_member's_sign": {"agree": 11, "disagree": 0}, "on_each_pair's_order": {"agree": 52, "disagree": 1, "too_close_to_tell": 2}, "mean_difference": -0.307, "mean_absolute_difference_as_percent_of_the_mean_size": 11.3, "mean_absolute_difference_in_changes_between_members_as_percent_of_their_mean_size": 10.7}, "RPBE against r²SCAN": {"on_each_member's_sign": {"agree": 11, "disagree": 0}, "on_each_pair's_order": {"agree": 52, "disagree": 1, "too_close_to_tell": 2}, "mean_difference": 0.0282, "mean_absolute_difference_as_percent_of_the_mean_size": 6.0, "mean_absolute_difference_in_changes_between_members_as_percent_of_their_mean_size": 9.4}}}, {"quantity": "the static binding energy of an interstitial guest to the vacancy, positive where they attract, in eV", "methods_and_checks": ["Calculated in VASP, in an ideal crystal, at r²SCAN's structures, which began from learned potentials' searches. The other methods are single points. We found no sound measurement for this sort of guest and host, so these values are unchecked."], "members": [{"member": "H", "r²SCAN": 0.81, "r²SCAN+rVV10": 0.82, "PBEsol": 0.8, "RPBE": 0.78}, {"member": "He", "r²SCAN": 3.41, "r²SCAN+rVV10": 3.46, "PBEsol": 3.4, "RPBE": 3.38}, {"member": "B", "note": "That vacancy isn't a plain one: with the guest a host atom takes another element's site.", "r²SCAN": 0.65, "r²SCAN+rVV10": 0.77, "PBEsol": 0.8, "RPBE": 0.51}, {"member": "C", "r²SCAN": 0.27, "r²SCAN+rVV10": 0.25, "PBEsol": 0.15, "RPBE": 0.25}, {"member": "N", "r²SCAN": 0.67, "r²SCAN+rVV10": 0.65, "PBEsol": 0.61, "RPBE": 0.68}, {"member": "F", "r²SCAN": 3.21, "r²SCAN+rVV10": 3.28, "PBEsol": 3.34, "RPBE": 3.16}, {"member": "P", "note": "That vacancy isn't a plain one: with the guest a host atom takes another element's site.", "r²SCAN": 4.86, "r²SCAN+rVV10": 5.02, "PBEsol": 4.92, "RPBE": 4.36}, {"member": "Cl", "r²SCAN": 4.47, "r²SCAN+rVV10": 4.56, "PBEsol": 4.41, "RPBE": 4.33}, {"member": "Ar", "note": "Its own record lists a doubt.", "r²SCAN": 6.56, "r²SCAN+rVV10": 6.66, "PBEsol": 6.46, "RPBE": 6.26}, {"member": "Br", "note": "Its own record lists a doubt.", "r²SCAN": 6.12, "r²SCAN+rVV10": 6.25, "PBEsol": 6.01, "RPBE": 5.71}, {"member": "I", "note": "In the lowest interstitial at least one of the host's atoms has left its own site, which may take a high barrier. The values assume that such an atom stays near, though it may go off altogether and leave the guest with a vacancy. Its own record lists a doubt.", "r²SCAN": 7.46, "r²SCAN+rVV10": 7.59, "PBEsol": 7.29, "RPBE": 6.95}], "agreement": {"margin": 0.03, "all methods": {"on_each_member's_sign": {"agree": 11, "disagree": 0}, "on_each_pair's_order": {"agree": 52, "disagree": 1, "too_close_to_tell": 2}}, "r²SCAN+rVV10 against r²SCAN": {"on_each_member's_sign": {"agree": 11, "disagree": 0}, "on_each_pair's_order": {"agree": 54, "disagree": 0, "too_close_to_tell": 1}, "mean_difference": 0.0745, "mean_absolute_difference_as_percent_of_the_mean_size": 2.3, "mean_absolute_difference_in_changes_between_members_as_percent_of_their_mean_size": 2.4}, "PBEsol against r²SCAN": {"on_each_member's_sign": {"agree": 11, "disagree": 0}, "on_each_pair's_order": {"agree": 53, "disagree": 0, "too_close_to_tell": 2}, "mean_difference": -0.0273, "mean_absolute_difference_as_percent_of_the_mean_size": 2.5, "mean_absolute_difference_in_changes_between_members_as_percent_of_their_mean_size": 3.9}, "RPBE against r²SCAN": {"on_each_member's_sign": {"agree": 11, "disagree": 0}, "on_each_pair's_order": {"agree": 53, "disagree": 0, "too_close_to_tell": 2}, "mean_difference": -0.193, "mean_absolute_difference_as_percent_of_the_mean_size": 5.6, "mean_absolute_difference_in_changes_between_members_as_percent_of_their_mean_size": 7.4}}}]}